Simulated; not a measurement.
{"formula": "ZrPoO", "space_group": "P4/nmm", "property": "band gap", "method": {"name": "HSE06, without phonons or spin–orbit coupling, but for the values that name the coupling", "program": "dft", "known_error": "We have no test against measurement on compounds of Po or At, and in our tests on 56 of Tl, Pb or Bi, HSE06 without spin–orbit coupling missed the measured gap by 0.5 eV on average, and was usually too wide."}, "notes": ["HSE06's band edges were sought on its k-mesh, at points where the ground state's bands lie at or near their edges, and where its own levels pointed to a narrower gap. So a place that symmetry doesn't fix is usually taken from those bands, and is only rough.", "The change that spin–orbit coupling makes to the gap is from HSE06 made self-consistent with it.", "The gap with the coupling is the one to compare with measurement.", "In our tests on 16 gaps under 4 eV, HSE06 with the coupling was 0.2 eV narrower than measured on average, and it can be 1 eV narrower in an ionic crystal.", "Coordinates of k are in the reciprocal axes of the conventional cell.", "The remaining notes are on the crystal's structure and ground state.", "Nearly all the compounds of Po from which the hull is built are copies of like elements' compounds, so a missing competing phase is likelier than usual."], "caution": "Some of these results are doubtful; see the notes after them.", "values": {"band_gap_eV": 0.85, "gap_type": "indirect", "valence_top_at": "near k = (0.2, 0, 0)", "conduction_bottom_at": "near k = (0.3, 0.3, 0.5)", "least_direct_gap_eV": 1.3, "least_direct_gap_at": "Γ", "band_gap_with_spin_orbit_eV": 0.2, "least_direct_gap_with_spin_orbit_eV": 0.61}, "structure": {"origin_choice": 2, "cell": {"a": 3.694, "c": 9.264}, "sites": [["Zr", "2c", 0.25, 0.25, 0.1263], ["Po", "2c", 0.25, 0.25, 0.6821], ["O", "2a", 0.75, 0.25, 0]], "relaxed_in": "r²SCAN+rVV10", "starting_structure": "a guess, made by putting other elements into another crystal's structure, with its cell estimated from like compounds, by learned potentials and a fit to DFT's volumes"}, "ground_state": {"method": "r²SCAN+rVV10", "program": "dft", "energy_above_hull_meV_per_atom": 24, "band_gap_eV": 0.47, "band_gap_with_spin_orbit_eV": 0.0, "magnetic_order": "none"}, "notes_on_the_results": {"notes": ["In so narrow a gap the coupling may have inverted the bands, which this calculation doesn't check.", "The remaining notes are on the crystal's structure and ground state.", "Spin–orbit coupling takes the ground state's density of states at the Fermi level from 0.00 to 0.16 per eV per atom."]}, "run_times": {"this_property": ["HSE06 single point with band energies (6 atoms, 150 k-points, bands at 4 k-points): 26 s on 16 vCPUs (Intel Xeon).", "HSE06+SOC single point with band energies, 2 runs (6 atoms, 150 k-points): 2.1 min (bands at 1 k-point) and 9.3 min (bands at 5 k-points) on 16 vCPUs.", "Together these used 3.2 vCPU-hours."]}}